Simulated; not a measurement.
{"film": "amorphous In–Mg–Zn oxide (In:Mg:Zn = 3:1:2)", "defect": "one H in an oxygen vacancy", "series": "Single H atoms in oxygen vacancies in amorphous In–Mg–Zn oxide (In:Mg:Zn = 3:1:2), from site to site", "method": "Plane-wave PAW DFT in our DFT code, at the one k-point (¼, ¼, ¼) and at the film's own fixed lattice. r²SCAN found the structures, with the middle of a smooth cutoff at 330 eV in the searches and then at 540 eV. HSE06, DD-PBE0 and HISS are single points at those structures, at 510 eV. DD-PBE0 has 1/ε∞ = 0.265 of exact exchange, by the film's calculated ε∞, and HISS is a double range-separated hybrid. An even number of electrons was relaxed without spin, and then tested for a lower magnetic state in r²SCAN, but in the hybrids only at saddles with a narrow gap. \"HSE06, relaxed\" is no single point, but has each structure converged again in HSE06. At each charge DFT relaxed starting structures about the site, and for a full shell that stayed there a learned potential proposed more. The lowest form at the site was taken, which needn't be the lowest in the cell. Where hops were searched, it then settled, step by step, into any lower minimum that it reaches with its electrons kept, either over less than 0.2 eV or, if that minimum is no hop away, by a way no higher than its lowest hop. Values are for the settled form unless they say otherwise. Only forms with the H on metal were searched, and a hydroxyl beside trapped electrons may lie lower, as one did by 1.1 eV in r²SCAN in a cell of amorphous SnO₂. Further electrons count as the defect's if a metal within 4.2 Å of the H has a good share of them, so their trap may be a new bond beside it. Some starts at −1 moved metals, an O or the H by 1 to 3 Å to make room for one, and how fast such a form arises is unknown. The learned potential followed up only the first round of those starts, and only where that gave a new or lower form. A hop moves an O or H by over 1.5 Å to another site, or changes what an H is bonded to. It keeps any trapped electrons at every minimum and saddle on its way, and in r²SCAN has a barrier back of at least 0.15 eV. Its barrier is r²SCAN's highest saddle over the start, with no zero-point energy or correction for images. Where it has several, those within 0.1 eV of that one were tested too, and some lower ones, as where its prefactor is large. Its rate adds the waiting time over any of them that lengthens the wait by a quarter or more in some method. An untested one may still be the slowest. A rate is along that one way, and counts no time in any minimum but the start. A hop's end may fall further. A single hop may be undone, so these aren't the activation energies of diffusion. Climbing-image nudged elastic bands (NEBs) ran towards the likeliest neighbouring minima. A saddle was sought at each hump, and any that converged was relaxed down both sides, until saddles, or NEBs with no hump, joined the two ends, or a few rounds had run. The lowest hops found are given, with each sort of end in turn. Rates are from harmonic transition-state theory with quantum modes and no thermal expansion, times Skodje and Truhlar's tunnelling factor for a parabolic barrier. A prefactor is one saddle's rate divided by exp(−barrier/kT), so it includes the zero-point energy, which the barrier leaves out. Every method's rate has r²SCAN's prefactor, in which any other mode within 15 cm⁻¹ of zero counts as 15. The modes are the whole cell's, at the lower cutoff. Structures and charges are r²SCAN's. A metal counts as bonded to O and to H within 2.65 and 2.45 Å for In, 2.65 and 2.45 Å for Mg and 2.5 and 2.25 Å for Zn. A bond to O is broken or made if it passes that by 0.15 Å on both sides. Coordinates are in Å from the O, the vacant site, the H or the middle of two H.", "film's_making": "The film is modelled by 6 cubic and periodic cells of 162 atoms, with no surface and no hydrogen of their own. They're fully oxidised (In at +3, Mg at +2, Zn at +2), so no cation dopes them, and they have no carriers. A learned potential cooled each from a melt, at 30 K/ps from 1,900 to 700 K, at no pressure. Its cations began mixed at random, and cells so small can't show whether they would separate. 1 more of this film's cells was dropped for beginning to crystallise. r²SCAN relaxed the cells to zero pressure, though a cube keeps a shear stress, mostly of 1 to 2 GPa, and aged them: it put a vacancy (neutral, and +2) or a proton at each O, or a hydride beside each metal atom, relaxed, undid that and relaxed again, and kept forms that were over 0.04 eV lower with no O–O or metal–metal bond. A wider search can still find lower ones. A sputtered or ALD film isn't made so, and its structure may differ.", "known_errors": "A random sample of defects was repeated, across some tens of amorphous oxides of In or Sn with various other cations. At the same structures, 55 r²SCAN barriers differed in VASP by 0.04 eV (root mean square; 5% of their mean). Against the RPA at the same structures, 227 barriers differed by 14% of their mean in r²SCAN, 8% in HSE06, 7% in DD-PBE0 and 18% in HISS (root mean squares). On average r²SCAN's were 7% lower, and HISS's 7% higher. The following tests are of the same methods in amorphous In–Ga–Zn oxides, and not in this film. At 34 sites r²SCAN's search was repeated with twice the effort and another seed. Of their 50 lowest barriers, 37 stayed within 0.05 eV. The rest moved by a median of 24%, and three several-fold, mostly as the defect began in another form. At the full cutoff and with opposite finite differences, 12 hops' r²SCAN prefactors moved by 0.08 of a decade (root mean square; 20%), but the harmonic approximation itself wasn't tested. Converged again in cells eight times as large, in r²SCAN at the lower cutoff, 61 barriers moved by 0.10 eV (root mean square; 12% of their mean), and most where the defect rearranges the film widely. Nine more had saddles whose filled level lay over r²SCAN's conduction edge or within 0.3 eV of it, and at least four of those ionised. Even with their electrons kept at the defect, the nine fell by 25% on average (17% in HSE06 at those structures), and two by over 75%.", "lab_check": "Nothing that this method gives for defects in this film has been checked against measurements. Against six measured amorphous oxides with Sn or Mg, HSE06's gaps were on average 31% too narrow, and HISS's and DD-PBE0's 12 and 15% off (root mean squares). What follows is of the same method in oxides of In, Ga and Zn alone. We found no measured barrier or rate that is known to be this defect's, so these values are unchecked. Models of films' anneals and transistors' drift that were built on like calculations have missed their tests against measurements.", "cell": {"atoms": "In36 Mg12 Zn24 O90", "side_Å": 12.67, "film's_density_g/cm³": 5.93}, "site": "cell 2, site 157 (In3Mg), an O that was chosen at random, apart from its cell's others", "charges": [{"charge": "+1", "start": {"vacant_O_site_in_the_perfect_film": {"its_metals_(and_how_many_O_each_has)": "Mg at 2.05 Å (5 O), In at 2.06 Å (5 O), In at 2.28 Å (5 O), In at 2.33 Å (6 O)", "Bader_charge_e": -1.35, "electron's_potential_energy_over_the_mean_at_O_eV": 0.38}, "hydrogen_is": "H on metal", "hydrogen": [{"nearest_O_Å": 2.667, "its_metals": "In at 1.78 Å (5 O), Mg at 1.93 Å (4 O)", "Bader_charge_e": -0.53}]}, "search": "51 relaxations at neighbouring places, 14 NEBs and 23 saddles", "ionising": "It can give electrons to the conduction band, as it becomes a hydroxyl. In r²SCAN the lowest such way found has its top 1.15 eV over the start. That is only an upper bound, and has no rate, since the band lies well over its true edge at this k-point.", "hops": "None with a converged saddle and its electrons trapped all the way was found within about 3 eV, which doesn't show that there is none."}], "note_on_the_runs": "A run of rough relaxations has up to four, with the time of all and the steps of the longest.", "run_times": ["rough r²SCAN relaxations of a search, in our DFT code, 17 runs (162 atoms): 403 to 1,274 s each on 4 vCPUs (AMD EPYC, Intel Xeon).", "rough r²SCAN bands, with their saddles and descents, in our DFT code, 14 runs (162 atoms): 1,027 to 9,558 s each on 4 vCPUs (AMD EPYC, Intel Xeon).", "r²SCAN saddle search and single point, in our DFT code (162 atoms): 616 s on 8 vCPUs (Intel Xeon)."]}